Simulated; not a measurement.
{"reaction": "ZrCl4 + (CH3)3CNH2 → Zr((CH3)3CNH)Cl3 + HCl", "what": "Protolysis in the gas: the (CH3)3CNH of (CH3)3CNH2 takes the place of Cl on Zr, and that leaves with its H.", "about": "One reaction of two uncharged molecules in the gas. The first is a precursor for atomic layer or chemical vapour deposition, a fragment of one or the product of its earlier exchanges, and the other a co-reactant, etchant, by-product or radical that it may meet. Such reactions run where doses overlap, and are only analogues of those on a surface. The reaction was listed by rule, so the same pair may react faster in another way, and its molecules may never have been made. Each is taken as a monomer, though some, such as BH3 and many of Al's, dimerise. Formulas show which atoms are joined, and no multiple bonds.", "method": {"program": "PySCF 2.15.1, in Gaussian basis sets with density fitting. Elements beyond Kr have scalar-relativistic core potentials, and lighter ones no relativity.", "search": "The learned potential OrbMol-v2 searched each molecule's shapes, conformers and spins. It sought the path from random guesses with the bonds half made, and by drawing the free molecules together, and followed each saddle down on both sides. Isomers of one complex are taken to interconvert freely.", "structures": "The lowest few forms of each molecule and the lowest path's saddles were relaxed in ωB97X-D3(BJ), in def2-TZVP with def2-SVP on C and H. So were that path's intermediates, and the reactants' complex and the deepest one where the potential binds them by over 34 kJ/mol, in one whole spin. That functional also gave the harmonic vibrations (by finite differences), the dipoles, the Mayer bond orders and the Hirshfeld charges, whose free atoms are spherical, spin-restricted Hartree–Fock ones.", "energies": "Single points on those structures in def2-TZVPD, with no counterpoise correction. ωB97M-V is the main method, and each molecule has the spin that is lowest in it. Open shells are unrestricted, and so is a singlet saddle, pair's complex or molecule with a partly filled d shell, where ωB97X-D3(BJ) finds that lower. Those states were tested for stability only in that functional, from which the others start. The d⁰ molecules of Cr, Ru and Os were tested too, unless a doubt says otherwise, but are taken as open shells only where all four functionals prefer that by 8 kJ/mol or more, since exact exchange favours it. Other singlet molecules are restricted and untested. r²SCAN has no exact exchange, and usually puts barriers too low. Spin–orbit coupling is left out, but for the levels of free O, OH and halogen atoms, which are from separate first-order PBE0 runs in our DFT code.", "CCSD(T)": "On restricted Hartree–Fock orbitals with a frozen core, in def2-TZVPP, plus MP2's change on going to def2-QZVPP. It isn't extrapolated to a complete basis. Transition metals' outer s and p shells, and the d shells of Ga to Br and In to I, are correlated in these valence bases with no counterpoise correction, which overbinds their saddles and complexes (by up to 26 kJ/mol, or 39%, in a few tests in MP2).", "thermal_terms": "Ideal gases at 1 bar, of rigid rotors with unscaled harmonic vibrations, each in one conformer. The entropy of modes under about 100 cm⁻¹ is damped by Grimme's formula. All the methods share these terms.", "rates": "Transition-state theory from the free reactants over each saddle, with Eckart's tunnelling. That is in series with their meeting, as hard spheres 5 Å across, and with the products' parting, by detailed balance with such a meeting (or for a single product, with its falling apart at kT/h). They're forward rates, in the limit of high pressure, with any complex in a steady state. An error of 10 kJ/mol changes one eightfold at 300 °C. The shared entropies' error can be tenfold too, and isn't in the spread."}, "known_errors": ["Against measurements on small molecules, ωB97M-V missed three of our five marks. Its reaction enthalpies are off by 7 kJ/mol on average (8%) in 27 cases with no transition metal, which passed, and by 20 (24%) in 14 with one, which missed. Its 16 rates of abstraction are off threefold on average, which passed. Its 12 other rates are off twentyfold, and their changes between like cases by 106%, which missed. The worst are its only two of transition metals: Ti(NMe2)4 with NH3 is ten million times too slow, for no known reason, and Fe(CO)4 with H2, which changes spin, 20,000 times too fast. Its 20 activation energies are off by 7 kJ/mol (42%), which missed. In that order CCSD(T), which lacks that Ti case, is off by 6%, 16%, elevenfold, eightfold and 21%. Four more cases have no calculated rate. Nearly all the rates are of silanes and germanes, and none is of Mo, W, Ru, Rh or Ir, nor of an exchange between centres, a silylation, an addition to an oxo or a transfer of O.", "In 47 random cases with a rate, most of them small, a separate search from other random starts gave one over ten times higher in 1 (2%), by 300,000 times, and over ten times lower in 2.", "DFT refines only the potential's lowest saddle for a stage, unless that fails. "], "molecules": {"ZrCl4": {"spin": "singlet", "reacting_bonds": ["Zr–Cl 2.31 Å, order 1.12"], "charges_e": ["Zr +0.63"], "dipole_D": 0.01, "symmetry_number": 12}, "(CH3)3CNH2": {"spin": "singlet", "reacting_bonds": ["H–N 1.02 Å, order 0.99"], "dipole_D": 1.29, "symmetry_number": 1}, "Zr((CH3)3CNH)Cl3": {"spin": "singlet", "reacting_bonds": ["Zr–N 1.98 Å, order 1.13"], "charges_e": ["Zr +0.63"], "dipole_D": 3.98, "symmetry_number": 1}, "HCl": {"spin": "singlet", "reacting_bonds": ["H–Cl 1.28 Å, order 0.99"], "dipole_D": 1.26, "symmetry_number": 1}}, "reaction_enthalpy_at_298_K_kJ_mol": {"ωB97M-V": 57.4, "PW6B95-D3(BJ)": 60.3, "PBE0-D3(BJ)": 59.5, "r²SCAN-D4": 63.6, "CCSD(T)": 53.2, "range": "10.4 kJ/mol, 18% of their mean size", "signs": "agree"}, "of_which_zero_point_kJ_mol": -14.0, "reaction_entropy_at_298_K_J_mol_K": -11.3, "ωB97M-V_reaction_free_energy_at_1_bar_kJ_mol": {"100 °C": 62.4, "200 °C": 64.3, "300 °C": 66.3, "400 °C": 68.2}, "paths": [{"whole_spin": "singlet", "tries": 240, "path": "The lowest found. A lower one may exist.", "stages": [{"saddle_between": "the reactants' complex and the products' complex, by descents in DFT", "imaginary_mode_cm-1": "122i", "enthalpy_over_the_free_reactants_at_298_K_kJ_mol": {"ωB97M-V": 50.3, "PW6B95-D3(BJ)": 52.1, "PBE0-D3(BJ)": 52.2, "r²SCAN-D4": 56.6, "range": "6.3 kJ/mol, 12% of their mean size", "signs": "agree"}, "of_which_zero_point_kJ_mol": -10.8, "entropy_at_298_K_J_mol_K": -147.0, "parting": ["Zr–Cl 3.14 Å, order 0.22", "H–N 2.37 Å, order 0.00"], "forming": ["Zr–N 2.00 Å, order 1.05", "H–Cl 1.29 Å, order 0.93"], "charge_on_the_first_reactants_atoms_e": -0.08, "structure_Å": "Zr 0.00 0.00 0.00; Cl 1.86 -0.68 1.25; Cl -0.23 2.25 0.59; Cl -2.57 0.81 -1.62; Cl 0.63 -0.57 -2.20; C -1.33 -2.94 2.37; H -2.01 -2.44 3.08; H -0.30 -2.65 2.62; H -1.43 -4.03 2.51; C -1.66 -2.53 0.93; C -0.70 -3.22 -0.04; H -0.92 -2.93 -1.08; H 0.35 -2.95 0.18; H -0.78 -4.31 0.03; C -3.11 -2.92 0.59; H -3.35 -2.65 -0.45; H -3.26 -4.00 0.70; H -3.82 -2.40 1.25; N -1.50 -1.07 0.79; H -2.13 -0.57 1.42; H -2.84 -0.29 -1.00"}], "lowest_complexes_found": [{"what": "the reactants' complex", "enthalpy_over_the_free_reactants_at_298_K_kJ_mol": {"ωB97M-V": -97.8, "PW6B95-D3(BJ)": -93.4, "PBE0-D3(BJ)": -95.3, "r²SCAN-D4": -90.1, "range": "7.7 kJ/mol, 8% of their mean size", "signs": "agree"}, "entropy_at_298_K_J_mol_K": -161.4, "parting": ["Zr–Cl 2.36 Å, order 1.01", "H–N 1.02 Å, order 0.95"], "forming": ["Zr–N 2.44 Å, order 0.35", "H–Cl 2.67 Å, order 0.00"], "charge_on_the_first_reactants_atoms_e": -0.23}]}], "rates": {"°C": [100, 200, 300, 400], "log10_rate_constant_cm3_per_molecule_and_s": {"ωB97M-V": [-21.3, -19.7, -18.7, -18.0], "PW6B95-D3(BJ)": [-21.5, -19.9, -18.9, -18.1], "PBE0-D3(BJ)": [-21.6, -20.0, -18.9, -18.1], "r²SCAN-D4": [-22.2, -20.4, -19.3, -18.4], "range": [0.9, 0.7, 0.6, 0.4]}, "ωB97M-V_log10_chance_per_collision": [-11.8, -10.3, -9.3, -8.6], "ωB97M-V_limited_at_300_°C_by": "a saddle", "ωB97M-V_tunnelling_factor_at_the_highest_saddle": [1.0, 1.0, 1.0, 1.0]}, "run_times": ["search over shapes, conformers and spins, with the learned potential OrbMol-v2, 4 runs (2 to 19 atoms): 10 to 57 s each on 4 vCPUs (AMD EPYC, Intel Xeon).", "ωB97X-D3(BJ) relaxations and vibrations, and single points in four functionals, in PySCF, 2 runs (5 to 19 atoms): 164 to 1,878 s each on 8 vCPUs (AMD EPYC).", "ωB97X-D3(BJ) relaxations and vibrations, and single points in four functionals, in PySCF, 2 runs (2 to 16 atoms): 8 to 340 s each on 4 vCPUs (AMD EPYC).", "search for a reaction's path, with the learned potential OrbMol-v2, 2 runs (21 atoms): 607 to 1,382 s each on 16 vCPUs (AMD EPYC).", "ωB97X-D3(BJ) saddle search and vibrations, and single points in four functionals, in PySCF (21 atoms): 4,751 s on 16 vCPUs (AMD EPYC).", "ωB97X-D3(BJ) relaxation of a complex, its vibrations, and single points in four functionals, in PySCF (21 atoms): 1,783 s on 16 vCPUs (AMD EPYC).", "CCSD(T) in a triple-zeta basis, and MP2 in that and a quadruple-zeta one, in PySCF (5 atoms): 273 s on 8 vCPUs (AMD EPYC).", "CCSD(T) in a triple-zeta basis, and MP2 in that and a quadruple-zeta one, in PySCF (16 atoms): 439 s on 16 vCPUs (AMD EPYC).", "CCSD(T) in a triple-zeta basis, and MP2 in that and a quadruple-zeta one, in PySCF (19 atoms): 13,141 s on 32 vCPUs (AMD EPYC).", "CCSD(T) in a triple-zeta basis, and MP2 in that and a quadruple-zeta one, in PySCF (2 atoms): 4 s on 4 vCPUs (AMD EPYC)."]}